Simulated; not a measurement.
{"material": "P6₃/mmc LiO(10-10) on F-43m ZnSe(110)", "family": "junctions of semiconductors and insulators", "design": {"substrate": "ZnSe", "film": "LiO", "fit": 1}, "method": "One abrupt interface between two stoichiometric slabs in vacuum, at 0 K, with the film strained to the substrate. Indices are on the axes of each space group's standard setting. Each crystal was relaxed beforehand in r²SCAN+rVV10 in VASP. The learned potential PET-MAD ranked its faces and endings, and with D3 chose the arrangement, and but for magnetic metals and some other magnets set the film's thinning and inner displacements and each slab's far face, which DFT holds as they are. r²SCAN+rVV10 in our DFT code (PAW, 480 eV, dipole correction) relaxed up to 6 Å on each side of the interface, and the same atoms of each slab alone, for up to three pairs of endings. The values are those of the pair with the highest work of separation less the cost of its two cuts, which is the potential's less what the bare slabs gain in DFT. Band edges are those of the unstrained bulk crystals in HSE06, plus any spin–orbit shift from r²SCAN in VASP, lined up by the atoms' potentials in each slab's middle, and followed to the interface along any field there.", "check_against_measurements": {"summary": "The valence offsets were compared with published measurements on 103 pairs, whatever face was measured, and the conduction offsets on 40, many of them derived from measured gaps. They were 0.91 and 0.93 eV off (root mean square). Half of the valence offsets were within 0.38 eV, but 19 missed by over 1 eV, and the worst by 3.9 eV. Sorted afterwards, those with a face that is said to be made neutral by a partly filled plane, or with a warning of a field, did no better than predicting no change, and those with a gap of over 6 eV were about 1.2 eV off. The work and the dipole are unchecked. About a fifth of the library was added after this comparison: most of its magnets, ordered alloys and semimetals, every crystal of over 24 atoms, and those with Pr, Nd or a noble gas.", "properties": {"valence offset": {"bar": "missed, with a mean error in a change of 0.92 eV, against a bar of 0.35 and 1.76 for predicting no change", "least_change_taken_as_resolved": "0.95 eV"}, "conduction offset": {"bar": "missed, with a mean error in a change of 0.70 eV, against a bar of 0.35 and 1.42 for predicting no change", "least_change_taken_as_resolved": "0.95 eV"}}}, "known_limit": "Our DFT code often warns that a k-mesh, which is shifted off Γ, lacks the crystal's symmetry. For 107 bulk crystals with that warning, the HSE06 gaps were within 0.1 eV of VASP's. Its effect on the slabs is untested.", "warnings": ["Nothing tests how far the two crystals would react in time, or whether this interface could be grown. Other faces, endings or oxygen contents can give very different values."], "caution": "Some of these results are doubtful; see the notes after them.", "substrate": {"formula": "ZnSe", "space_group": "F-43m", "lattice_lengths_A": [5.645, 5.645, 5.645], "face": "(110)", "cells_in_the_ending": 1, "outer_planes_before_relaxing": "ZnSe, ZnSe at 2.0 Å", "on_the_relaxed_bare_face": "each element's outermost atom lies at a depth of 0.0 Å for Se and 0.6 Å for Zn", "hse06_gap_eV": 2.34, "r2scan_rvv10_gap_without_spin_orbit_coupling_eV": 1.87, "spin_orbit_coupling_included": true, "bare_ionisation_energy_eV": 6.18, "bare_electron_affinity_eV": 3.83}, "film": {"formula": "LiO", "space_group": "P6_3/mmc", "lattice_lengths_A": [3.1, 3.1, 7.562], "face": "(10-10)", "cells_in_the_ending": 1, "outer_planes_before_relaxing": "Li, O₂ at 0.9 Å, Li₂ at 1.8 Å, LiO₂ at 2.7 Å", "on_the_relaxed_bare_face": "each element's outermost atom lies at a depth of 0.0 Å for Li and 0.8 Å for O", "note": "The lattice lengths are the unstrained crystal's, and the bare levels the strained film's.", "hse06_gap_eV": 4.36, "r2scan_rvv10_gap_without_spin_orbit_coupling_eV": 2.72, "spin_orbit_coupling_included": false, "bare_ionisation_energy_eV": 4.46, "bare_electron_affinity_eV": 0.09}, "fit": "4 cells of LiO(10-10) on 4 of ZnSe(110), with [1-213] along [1-10], in 90.1 Å² and 272 atoms; the film is strained by +0.7% and −4.6% in the plane and +1.2% along its normal", "values": {"valence_offset_eV": 1.38, "conduction_offset_eV": 3.4, "work_of_separation_J_per_m2": 0.18, "shortest_distance_across_A": 2.66, "interface_dipole_eV": -0.34, "alignment": "staggered (type II), with the lower conduction edge in ZnSe and the higher valence edge in LiO"}, "standard_errors": {"valence_offset_eV": 0.2, "conduction_offset_eV": 0.2, "interface_dipole_eV": 0.2}, "definitions": {"valence_offset_eV": "The film's valence edge less the substrate's.", "conduction_offset_eV": "The film's conduction edge less the substrate's.", "work_of_separation_J_per_m2": "The energy to part the interface into two relaxed slabs, with the film still strained.", "shortest_distance_across_A": "The shortest distance between an atom of the substrate and one of the film.", "interface_dipole_eV": "How far joining raises the film's levels against the substrate's, from where a common vacuum level puts them.", "standard_errors": "Rough allowances for tied endings, a field in a slab, charge in r²SCAN's bands or a semimetal's gap on the k-mesh. They aren't statistical, and leave out the method's own error."}, "search": ["the learned potential PET-MAD, with D3's dispersion, relaxed 32 placings, and has a work of separation of 0.36 J/m² for this one", "ZnSe ends, before relaxing and in one cell of its face, in ZnSe, ZnSe at 2.0 Å", "LiO ends, before relaxing and in one cell of its face, in Li, O₂ at 0.9 Å, Li₂ at 1.8 Å, LiO₂ at 2.7 Å"], "other_endings": [], "bonding": "shortest distance across 2.66 Å (Li–Se, the film's atom first); contacts within 1.17 times their covalent radii and 0.7 Å of both atoms' shortest: Li–Se 3.3 per nm² at 2.66–2.86 Å", "structure": {"cell_A": [[-7.983, 0.0, 0.0], [-3.991, -11.289, 0.0], [0.0, 0.0, 50.4]], "symbols": "Zn Se Zn Se Zn Se Zn Se Zn Se Zn Se Zn Se Zn Se Zn Se Zn Se Zn Se Zn Se Zn Se Zn Se Zn Se Zn Se Zn Se Zn Se Zn Se Zn Se Zn Se Zn Se Zn Se Zn Se Zn Se Zn Se Zn Se Zn Se Zn Se Zn Se Zn Se Zn Se Zn Se Zn Se Zn Se Zn Se Zn Se Zn Se Zn Se Zn Se Li O O Li Li Li O O Li O O Li Li Li O O Li O O Li Li Li O O Li O O Li Li Li O O Li O O Li Li Li O O Li O O Li Li O O Li Li O O Li Li Li O O Li O O Li Li Li O O Li O O Li Li Li O O Li O O Li Li Li O O Li O O Li Li Li O O Li O O Li Li O O Li Li O O Li Li Li O O Li O O Li Li Li O O Li O O Li Li Li O O Li O O Li Li Li O O Li O O Li Li Li O O Li O O Li Li O O Li Li O O Li Li Li O O Li O O Li Li Li O O Li O O Li Li Li O O Li O O Li Li Li O O Li O O Li Li Li O O Li O O Li Li O O Li", "substrate_atoms": 80, "positions_from_the_learned_potential_A": [[-5.99, -2.41, 7.19], [-3.99, -1.29, 6.56], [-7.98, -5.66, 8.62], [-5.99, -4.24, 8.73], [-5.99, -2.81, 10.72], [-7.98, -1.39, 10.68], [-7.98, -5.64, 12.69], [-5.99, -4.23, 12.69], [-5.99, -2.82, 14.69], [-7.98, -1.41, 14.69], [-7.98, -5.64, 16.69], [-5.99, -4.23, 16.69], [-5.99, -2.82, 18.68], [-7.98, -1.41, 18.68], [-7.97, -5.62, 20.63], [-5.99, -4.2, 20.72], [-6.0, -2.83, 22.76], [-8.0, -1.41, 22.67], [-7.97, -5.24, 24.2], [-5.98, -4.12, 24.85], [-2.0, -2.41, 7.19], [-7.99, -1.29, 6.56], [-3.99, -5.66, 8.62], [-2.0, -4.24, 8.73], [-1.99, -2.81, 10.72], [-3.99, -1.39, 10.68], [-3.99, -5.64, 12.69], [-2.0, -4.23, 12.69], [-2.0, -2.82, 14.69], [-3.99, -1.41, 14.69], [-3.99, -5.64, 16.69], [-2.0, -4.23, 16.69], [-2.0, -2.82, 18.68], [-3.99, -1.41, 18.68], [-4.0, -5.62, 20.63], [-2.0, -4.22, 20.7], [-2.02, -2.82, 22.71], [-4.0, -1.4, 22.67], [-4.02, -5.26, 24.11], [-2.02, -4.14, 24.78], [-5.99, -8.05, 7.19], [-3.99, -6.93, 6.56], [-3.99, -0.01, 8.62], [-5.99, -9.88, 8.73], [-5.99, -8.46, 10.72], [-7.98, -7.04, 10.68], [-3.99, 0.0, 12.69], [-5.99, -9.88, 12.69], [-5.99, -8.47, 14.69], [-7.98, -7.06, 14.69], [-3.99, 0.0, 16.69], [-5.99, -9.88, 16.69], [-5.99, -8.47, 18.68], [-7.98, -7.06, 18.68], [-7.98, -11.28, 20.64], [-5.99, -9.86, 20.72], [-5.99, -8.5, 22.77], [-7.96, -7.05, 22.65], [-7.92, -10.86, 24.18], [-5.98, -9.71, 24.91], [-9.98, -8.05, 7.19], [-7.99, -6.93, 6.56], [-7.98, -0.01, 8.62], [-9.98, -9.88, 8.73], [-9.98, -8.46, 10.72], [-3.99, -7.04, 10.68], [0.0, 0.0, 12.69], [-9.98, -9.88, 12.69], [-9.98, -8.47, 14.69], [-3.99, -7.06, 14.69], [0.0, 0.0, 16.69], [-9.98, -9.88, 16.69], [-9.98, -8.47, 18.68], [-3.99, -7.06, 18.68], [-0.01, -0.0, 20.65], [-9.98, -9.88, 20.67], [-9.95, -8.44, 22.63], [-4.0, -7.08, 22.61], [-4.04, -10.88, 24.19], [-9.98, -9.74, 24.7], [-8.21, -2.32, 43.84], [-7.99, -0.64, 43.08], [-1.45, -1.18, 43.08], [-3.01, -0.23, 42.11], [-6.43, -1.59, 42.12], [-7.71, -3.73, 41.3], [-4.93, -2.6, 41.37], [-3.51, -2.04, 41.37], [-4.72, -0.91, 40.44], [-7.5, -2.05, 40.39], [-0.94, -2.59, 40.39], [-2.49, -1.64, 39.51], [-5.95, -3.0, 39.51], [-8.21, -2.32, 38.62], [-5.44, -1.15, 38.62], [-4.0, -0.66, 38.63], [-9.21, -10.79, 37.7], [-7.99, -0.66, 37.7], [-1.45, -1.15, 37.69], [-2.97, -0.21, 36.8], [-6.47, -1.62, 36.8], [-7.72, -3.73, 35.91], [-4.94, -2.56, 35.91], [-3.5, -2.08, 35.91], [-4.72, -0.91, 34.98], [-7.49, -2.08, 34.98], [-0.95, -2.56, 34.98], [-2.48, -1.62, 34.08], [-5.97, -3.03, 34.09], [-8.21, -2.32, 33.19], [-5.44, -1.15, 33.19], [-4.0, -0.66, 33.19], [-9.21, -10.79, 32.28], [-8.0, -0.64, 32.26], [-1.44, -1.18, 32.27], [-2.96, -0.2, 31.36], [-6.48, -1.62, 31.36], [-7.71, -3.73, 30.44], [-4.93, -2.58, 30.51], [-3.51, -2.04, 30.51], [-4.72, -0.91, 29.55], [-7.5, -2.04, 29.53], [-0.93, -2.6, 29.53], [-7.42, -10.07, 28.72], [-6.99, -0.21, 28.77], [-5.44, -1.19, 27.8], [-4.01, -0.65, 27.74], [-9.26, -10.77, 27.01], [-7.21, -5.14, 43.84], [-6.99, -3.46, 43.08], [-8.44, -4.0, 43.08], [-2.02, -3.05, 42.11], [-5.43, -4.42, 42.12], [-6.72, -6.55, 41.3], [-3.93, -5.42, 41.37], [-2.51, -4.87, 41.37], [-3.72, -3.73, 40.44], [-6.5, -4.87, 40.39], [-7.92, -5.41, 40.39], [-9.48, -4.46, 39.51], [-4.96, -5.83, 39.51], [-7.22, -5.14, 38.62], [-4.44, -3.97, 38.62], [-3.0, -3.49, 38.63], [-4.22, -2.32, 37.7], [-6.99, -3.49, 37.7], [-8.44, -3.97, 37.69], [-1.98, -3.03, 36.8], [-5.47, -4.44, 36.8], [-6.72, -6.55, 35.91], [-3.95, -5.39, 35.91], [-2.5, -4.9, 35.91], [-3.72, -3.73, 34.98], [-6.5, -4.9, 34.98], [-7.94, -5.39, 34.98], [-9.46, -4.44, 34.08], [-4.97, -5.85, 34.09], [-7.22, -5.14, 33.19], [-4.44, -3.97, 33.19], [-3.0, -3.49, 33.19], [-4.23, -2.32, 32.28], [-7.0, -3.46, 32.27], [-8.42, -4.0, 32.27], [-1.95, -3.02, 31.36], [-5.49, -4.46, 31.36], [-6.71, -6.55, 30.43], [-3.93, -5.42, 30.51], [-2.51, -4.88, 30.52], [-3.73, -3.73, 29.62], [-6.51, -4.87, 29.52], [-7.92, -5.42, 29.53], [-2.46, -1.62, 28.73], [-6.0, -3.05, 28.73], [-4.42, -4.01, 27.86], [-3.0, -3.44, 27.91], [-4.25, -2.38, 26.93], [-6.22, -7.96, 43.84], [-5.99, -6.29, 43.08], [-7.44, -6.82, 43.08], [-9.0, -5.87, 42.11], [-4.43, -7.24, 42.12], [-5.72, -9.38, 41.3], [-2.93, -8.24, 41.37], [-9.5, -7.69, 41.37], [-2.73, -6.55, 40.44], [-5.51, -7.69, 40.39], [-6.93, -8.24, 40.39], [-8.48, -7.28, 39.51], [-3.96, -8.65, 39.51], [-6.22, -7.96, 38.62], [-3.45, -6.8, 38.62], [-9.99, -6.31, 38.63], [-3.23, -5.14, 37.7], [-6.0, -6.31, 37.7], [-7.44, -6.8, 37.69], [-8.96, -5.85, 36.8], [-4.47, -7.26, 36.8], [-5.72, -9.38, 35.91], [-2.95, -8.21, 35.91], [-9.49, -7.72, 35.91], [-2.73, -6.55, 34.98], [-5.5, -7.72, 34.98], [-6.94, -8.21, 34.98], [-8.46, -7.26, 34.08], [-3.97, -8.67, 34.09], [-6.22, -7.96, 33.19], [-3.45, -6.8, 33.19], [-9.99, -6.31, 33.19], [-3.22, -5.14, 32.28], [-6.01, -6.28, 32.26], [-7.42, -6.82, 32.26], [-8.95, -5.85, 31.36], [-4.49, -7.27, 31.36], [-5.72, -9.38, 30.44], [-2.94, -8.22, 30.52], [-9.5, -7.69, 30.52], [-2.73, -6.56, 29.56], [-5.51, -7.69, 29.51], [-6.92, -8.24, 29.52], [-9.41, -4.42, 28.76], [-5.0, -5.84, 28.71], [-3.42, -6.83, 27.75], [-9.96, -6.3, 27.8], [-3.14, -5.09, 27.01], [-5.22, -10.79, 43.84], [-4.99, -9.11, 43.08], [-6.44, -9.65, 43.08], [-8.0, -8.69, 42.11], [-11.42, -10.06, 42.12], [-0.73, -0.91, 41.3], [-9.92, -11.06, 41.37], [-8.5, -10.51, 41.37], [-9.71, -9.38, 40.44], [-4.51, -10.52, 40.39], [-5.93, -11.06, 40.39], [-7.48, -10.11, 39.51], [-6.95, -0.18, 39.51], [-5.22, -10.79, 38.62], [-10.43, -9.62, 38.62], [-8.99, -9.13, 38.63], [-10.21, -7.96, 37.7], [-5.0, -9.13, 37.7], [-6.44, -9.62, 37.69], [-7.96, -8.67, 36.8], [-11.46, -10.08, 36.8], [-0.73, -0.91, 35.91], [-9.93, -11.03, 35.91], [-8.49, -10.54, 35.91], [-9.71, -9.37, 34.98], [-4.5, -10.54, 34.98], [-5.94, -11.03, 34.98], [-7.47, -10.09, 34.08], [-6.97, -0.2, 34.09], [-5.22, -10.79, 33.19], [-10.43, -9.62, 33.19], [-8.99, -9.13, 33.19], [-10.21, -7.96, 32.28], [-5.01, -9.11, 32.26], [-6.43, -9.65, 32.27], [-7.94, -8.66, 31.36], [-11.49, -10.1, 31.37], [-0.74, -0.91, 30.44], [-9.92, -11.07, 30.52], [-8.5, -10.53, 30.51], [-9.71, -9.38, 29.63], [-4.52, -10.51, 29.52], [-5.93, -11.07, 29.52], [-8.45, -7.28, 28.75], [-4.02, -8.69, 28.71], [-10.44, -9.65, 27.91], [-9.01, -9.11, 27.88], [-10.2, -8.02, 26.91]], "relaxed_positions_A": [[-5.99, -2.41, 7.19], [-3.99, -1.29, 6.56], [-7.98, -5.66, 8.62], [-5.99, -4.24, 8.73], [-5.99, -2.81, 10.72], [-7.98, -1.39, 10.68], [-7.98, -5.64, 12.69], [-5.99, -4.23, 12.69], [-5.99, -2.82, 14.69], [-7.98, -1.41, 14.69], [-7.98, -5.64, 16.69], [-5.99, -4.23, 16.69], [-5.99, -2.82, 18.68], [-7.98, -1.41, 18.68], [-7.97, -5.62, 20.65], [-5.98, -4.2, 20.7], [-6.01, -2.84, 22.79], [-8.01, -1.42, 22.66], [-7.99, -5.25, 24.22], [-5.99, -4.12, 24.85], [-2.0, -2.41, 7.19], [-7.99, -1.29, 6.56], [-3.99, -5.66, 8.62], [-2.0, -4.24, 8.73], [-1.99, -2.81, 10.72], [-3.99, -1.39, 10.68], [-3.99, -5.64, 12.69], [-2.0, -4.23, 12.69], [-2.0, -2.82, 14.69], [-3.99, -1.41, 14.69], [-3.99, -5.64, 16.69], [-2.0, -4.23, 16.69], [-2.0, -2.82, 18.68], [-3.99, -1.41, 18.68], [-4.0, -5.62, 20.64], [-1.99, -4.22, 20.68], [-2.02, -2.84, 22.72], [-4.01, -1.41, 22.67], [-4.03, -5.27, 24.16], [-2.02, -4.13, 24.78], [-5.99, -8.05, 7.19], [-3.99, -6.93, 6.56], [-3.99, -0.01, 8.62], [-5.99, -9.88, 8.73], [-5.99, -8.46, 10.72], [-7.98, -7.04, 10.68], [-3.99, 0.0, 12.69], [-5.99, -9.88, 12.69], [-5.99, -8.47, 14.69], [-7.98, -7.06, 14.69], [-3.99, 0.0, 16.69], [-5.99, -9.88, 16.69], [-5.99, -8.47, 18.68], [-7.98, -7.06, 18.68], [-7.98, -11.29, 20.66], [-5.99, -9.86, 20.71], [-5.98, -8.51, 22.79], [-7.95, -7.05, 22.64], [-7.91, -10.89, 24.25], [-5.96, -9.72, 24.9], [-9.98, -8.05, 7.19], [-7.99, -6.93, 6.56], [-7.98, -0.01, 8.62], [-9.98, -9.88, 8.73], [-9.98, -8.46, 10.72], [-3.99, -7.04, 10.68], [0.0, 0.0, 12.69], [-9.98, -9.88, 12.69], [-9.98, -8.47, 14.69], [-3.99, -7.06, 14.69], [0.0, 0.0, 16.69], [-9.98, -9.88, 16.69], [-9.98, -8.47, 18.68], [-3.99, -7.06, 18.68], [-0.02, 0.0, 20.66], [-9.98, -9.88, 20.66], [-9.95, -8.45, 22.65], [-3.99, -7.08, 22.62], [-4.03, -10.89, 24.21], [-9.97, -9.75, 24.69], [-8.21, -2.32, 43.86], [-7.98, -0.64, 43.1], [-1.45, -1.18, 43.1], [-3.01, -0.23, 42.13], [-6.43, -1.59, 42.14], [-7.71, -3.73, 41.32], [-4.92, -2.6, 41.39], [-3.51, -2.04, 41.39], [-4.72, -0.91, 40.46], [-7.5, -2.05, 40.41], [-0.94, -2.59, 40.41], [-2.49, -1.64, 39.53], [-5.95, -3.0, 39.53], [-8.21, -2.32, 38.64], [-5.44, -1.15, 38.64], [-4.0, -0.66, 38.65], [-9.21, -10.79, 37.72], [-7.99, -0.66, 37.72], [-1.45, -1.15, 37.71], [-2.97, -0.21, 36.82], [-6.46, -1.62, 36.82], [-7.71, -3.73, 35.93], [-4.94, -2.56, 35.93], [-3.5, -2.08, 35.93], [-4.72, -0.91, 35.0], [-7.49, -2.08, 35.0], [-0.95, -2.56, 35.0], [-2.47, -1.62, 34.1], [-5.97, -3.03, 34.11], [-8.21, -2.32, 33.21], [-5.44, -1.15, 33.21], [-4.0, -0.66, 33.21], [-9.21, -10.79, 32.29], [-8.0, -0.64, 32.27], [-1.44, -1.18, 32.27], [-2.96, -0.2, 31.38], [-6.47, -1.62, 31.38], [-7.71, -3.73, 30.46], [-4.94, -2.58, 30.51], [-3.51, -2.03, 30.5], [-4.72, -0.91, 29.55], [-7.5, -2.04, 29.52], [-0.93, -2.59, 29.52], [-7.41, -10.04, 28.76], [-7.02, -0.22, 28.8], [-5.45, -1.19, 27.77], [-4.0, -0.65, 27.66], [-9.28, -10.76, 27.06], [-7.21, -5.14, 43.86], [-6.99, -3.46, 43.1], [-8.43, -4.0, 43.1], [-2.01, -3.05, 42.13], [-5.43, -4.42, 42.14], [-6.71, -6.55, 41.32], [-3.93, -5.42, 41.39], [-2.51, -4.87, 41.39], [-3.72, -3.73, 40.46], [-6.5, -4.87, 40.41], [-7.92, -5.41, 40.41], [-9.48, -4.46, 39.53], [-4.95, -5.83, 39.53], [-7.21, -5.14, 38.64], [-4.44, -3.97, 38.64], [-3.0, -3.49, 38.65], [-4.22, -2.32, 37.72], [-6.99, -3.49, 37.72], [-8.43, -3.97, 37.71], [-1.97, -3.03, 36.82], [-5.47, -4.44, 36.82], [-6.72, -6.55, 35.93], [-3.94, -5.39, 35.93], [-2.5, -4.9, 35.93], [-3.72, -3.73, 35.0], [-6.49, -4.9, 35.0], [-7.93, -5.39, 35.0], [-9.46, -4.44, 34.1], [-4.97, -5.85, 34.11], [-7.21, -5.14, 33.21], [-4.44, -3.97, 33.21], [-3.0, -3.49, 33.21], [-4.22, -2.32, 32.29], [-7.0, -3.46, 32.27], [-8.42, -4.0, 32.27], [-1.96, -3.01, 31.39], [-5.48, -4.45, 31.38], [-6.71, -6.55, 30.45], [-3.93, -5.42, 30.5], [-2.51, -4.88, 30.51], [-3.72, -3.73, 29.62], [-6.51, -4.86, 29.51], [-7.92, -5.42, 29.52], [-2.43, -1.6, 28.76], [-6.01, -3.06, 28.77], [-4.43, -4.01, 27.84], [-3.0, -3.44, 27.88], [-4.24, -2.37, 26.97], [-6.21, -7.96, 43.86], [-5.99, -6.29, 43.1], [-7.44, -6.82, 43.1], [-9.0, -5.87, 42.13], [-4.43, -7.24, 42.14], [-5.72, -9.38, 41.32], [-2.93, -8.24, 41.39], [-9.5, -7.69, 41.39], [-2.72, -6.55, 40.46], [-5.5, -7.69, 40.41], [-6.92, -8.24, 40.41], [-8.48, -7.28, 39.53], [-3.96, -8.65, 39.53], [-6.22, -7.96, 38.64], [-3.44, -6.8, 38.64], [-9.99, -6.31, 38.65], [-3.22, -5.14, 37.72], [-5.99, -6.31, 37.72], [-7.44, -6.8, 37.71], [-8.96, -5.85, 36.82], [-4.47, -7.26, 36.82], [-5.72, -9.38, 35.93], [-2.95, -8.21, 35.93], [-9.49, -7.72, 35.93], [-2.72, -6.55, 35.0], [-5.5, -7.72, 35.0], [-6.94, -8.21, 35.0], [-8.46, -7.26, 34.1], [-3.97, -8.67, 34.11], [-6.22, -7.96, 33.21], [-3.44, -6.8, 33.21], [-9.99, -6.31, 33.21], [-3.22, -5.14, 32.29], [-6.0, -6.28, 32.27], [-7.43, -6.83, 32.27], [-8.95, -5.85, 31.38], [-4.48, -7.26, 31.38], [-5.72, -9.38, 30.45], [-2.94, -8.22, 30.52], [-9.5, -7.69, 30.52], [-2.72, -6.56, 29.56], [-5.51, -7.68, 29.52], [-6.91, -8.24, 29.51], [-9.4, -4.4, 28.8], [-5.01, -5.87, 28.76], [-3.42, -6.82, 27.71], [-9.95, -6.31, 27.78], [-3.15, -5.09, 27.07], [-5.22, -10.79, 43.86], [-4.99, -9.11, 43.1], [-6.44, -9.65, 43.1], [-8.0, -8.69, 42.13], [-11.41, -10.06, 42.14], [-0.73, -0.91, 41.32], [-9.91, -11.06, 41.39], [-8.5, -10.51, 41.39], [-9.71, -9.38, 40.46], [-4.51, -10.52, 40.41], [-5.93, -11.06, 40.41], [-7.48, -10.11, 39.53], [-6.95, -0.18, 39.53], [-5.22, -10.79, 38.64], [-10.43, -9.62, 38.64], [-8.99, -9.13, 38.65], [-10.21, -7.96, 37.72], [-5.0, -9.13, 37.72], [-6.44, -9.62, 37.71], [-7.96, -8.67, 36.82], [-11.45, -10.08, 36.82], [-0.73, -0.91, 35.93], [-9.93, -11.03, 35.93], [-8.49, -10.54, 35.93], [-9.71, -9.38, 35.0], [-4.5, -10.54, 35.0], [-5.94, -11.03, 35.0], [-7.46, -10.09, 34.1], [-6.96, -0.21, 34.11], [-5.22, -10.79, 33.21], [-10.43, -9.62, 33.21], [-8.99, -9.13, 33.21], [-10.21, -7.96, 32.29], [-5.01, -9.1, 32.27], [-6.43, -9.65, 32.27], [-7.94, -8.66, 31.39], [-11.47, -10.09, 31.39], [-0.74, -0.91, 30.45], [-9.92, -11.07, 30.52], [-8.49, -10.53, 30.5], [-9.71, -9.37, 29.63], [-4.53, -10.51, 29.51], [-5.94, -11.07, 29.52], [-8.42, -7.25, 28.78], [-4.02, -8.7, 28.77], [-10.45, -9.64, 27.9], [-9.01, -9.11, 27.86], [-10.2, -8.02, 26.96]], "largest_force_eV_per_A": 0.036}, "notes_on_the_results": {"warnings": ["In r²SCAN's narrower gaps the two crystals' bands overlap, so charge that passes between them may make the offsets too small."]}, "run_times": ["structure search with the learned potential PET-MAD and D3 (272 atoms): 785 s on 16 vCPUs (AMD EPYC).", "r²SCAN+rVV10 potentials and edges of a bulk crystal in our DFT code, 2 runs (2 to 8 atoms): 4 to 5 s each on 16 vCPUs (AMD EPYC, Intel Xeon).", "HSE06 band edges of a bulk crystal in our DFT code, 2 runs (2 to 8 atoms): 3 to 6 s each on 16 vCPUs (AMD EPYC).", "r²SCAN+rVV10 relaxation of a slab in our DFT code, 3 runs (80 to 272 atoms): 30 to 559 s each on 16 vCPUs (AMD EPYC).", "r²SCAN+rVV10 single point of a slab in our DFT code, 3 runs (80 to 272 atoms): 42 to 383 s each on 16 vCPUs (AMD EPYC, Intel Xeon)."]}